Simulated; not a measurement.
{"formula": "YIrIn4", "space_group": "Cmcm", "property": "Bader charges", "method": {"name": "r²SCAN, with Bader's analysis of the density", "program": "our DFT code", "known_error": "In our tests on over 100 crystals, our DFT code's and VASP's mean charges of an element differed by 0.01 e in the median, and by about 0.3 e at most, in perchlorates, where our DFT code's match a calculation with all the electrons."}, "notes": ["Sites are numbered by element in the order of the structure's list, and are given only where an element's atoms differ by 0.05 e or more.", "A Bader charge is not an oxidation state: in a salt it's usually smaller, and in an alloy it also counts how the atoms share the space.", "Our own script averages the atoms' charges, and gives any maximum of the density on a bond between two like atoms of a non-metal or metalloid to those atoms.", "Electrons between the atoms, as in an electride, count as an atom's unless the density has a maximum there.", "The values leave out spin–orbit coupling."], "values": {"mean_charges_e": {"Y": 1.67, "Ir": -1.64, "In": -0.01}, "charges_of_unlike_sites_e": {"In1": -0.36, "In2": -0.08, "In3": 0.21}, "mean_basin_volumes_Å3": {"Y": 17.7, "Ir": 25.2, "In": 23.6}}, "structure": {"cell": {"a": 4.383, "b": 16.41, "c": 7.625}, "sites": [["Y", "4c", 0, 0.367, 0.25], ["Ir", "4c", 0, 0.7298, 0.25], ["In", "4a", 0, 0, 0], ["In", "4c", 0, 0.5654, 0.25], ["In", "8f", 0, 0.1826, 0.0493]], "relaxed_in": "r²SCAN", "starting_structure": "a guess, made by putting other elements into a known structure and scaling its cell"}, "ground_state": {"method": "r²SCAN", "program": "our DFT code", "energy_above_hull_meV_per_atom": 33, "magnetic_order": "none"}, "run_times": {"this_property": ["Our DFT code, r²SCAN single point with Bader charges (12 atoms, 360 k-points): 16 s on 16 vCPUs (Intel Xeon)."]}}